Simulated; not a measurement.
{"reaction": "HfCl4 + GeH3 → HfCl3 + GeH3Cl", "what": "Abstraction in the gas: GeH3 takes Cl from Hf.", "about": "One reaction of two uncharged molecules in the gas. The first is a precursor for atomic layer or chemical vapour deposition, a fragment of one or the product of its earlier exchanges, and the other a co-reactant, etchant, by-product or radical that it may meet. Such reactions run where doses overlap, and are only analogues of those on a surface. The reaction was listed by rule, so the same pair may react faster in another way, and its molecules may never have been made. Each is taken as a monomer, though some, such as BH3 and many of Al's, dimerise. Formulas show which atoms are joined, and no multiple bonds.", "method": {"program": "PySCF 2.15.1, in Gaussian basis sets with density fitting. Elements beyond Kr have scalar-relativistic core potentials, and lighter ones no relativity.", "search": "The learned potential OrbMol-v2 searched each molecule's shapes, conformers and spins. It sought the path from random guesses with the bonds half made, and by drawing the free molecules together, and followed each saddle down on both sides. Isomers of one complex are taken to interconvert freely.", "structures": "The lowest few forms of each molecule and the lowest path's saddles were relaxed in ωB97X-D3(BJ), in def2-TZVP with def2-SVP on C and H. So were that path's intermediates, and the reactants' complex and the deepest one where the potential binds them by over 34 kJ/mol, in one whole spin. That functional also gave the harmonic vibrations (by finite differences), the dipoles, the Mayer bond orders and the Hirshfeld charges, whose free atoms are spherical, spin-restricted Hartree–Fock ones.", "energies": "Single points on those structures in def2-TZVPD, with no counterpoise correction. ωB97M-V is the main method, and each molecule has the spin that is lowest in it. Open shells are unrestricted, and so is a singlet saddle, pair's complex or molecule with a partly filled d shell, where ωB97X-D3(BJ) finds that lower. Those states were tested for stability only in that functional, from which the others start. The d⁰ molecules of Cr, Ru and Os were tested too, unless a doubt says otherwise, but are taken as open shells only where all four functionals prefer that by 8 kJ/mol or more, since exact exchange favours it. Other singlet molecules are restricted and untested. r²SCAN has no exact exchange, and usually puts barriers too low. Spin–orbit coupling is left out, but for the levels of free O, OH and halogen atoms, which are from separate first-order PBE0 runs in our DFT code.", "CCSD(T)": "On restricted Hartree–Fock orbitals with a frozen core, in def2-TZVPP, plus MP2's change on going to def2-QZVPP. It isn't extrapolated to a complete basis. Transition metals' outer s and p shells, and the d shells of Ga to Br and In to I, are correlated in these valence bases with no counterpoise correction, which overbinds their saddles and complexes (by up to 26 kJ/mol, or 39%, in a few tests in MP2).", "thermal_terms": "Ideal gases at 1 bar, of rigid rotors with unscaled harmonic vibrations, each in one conformer. The entropy of modes under about 100 cm⁻¹ is damped by Grimme's formula. All the methods share these terms.", "rates": "Transition-state theory from the free reactants over each saddle, with Eckart's tunnelling. That is in series with their meeting, as hard spheres 5 Å across, and with the products' parting, by detailed balance with such a meeting (or for a single product, with its falling apart at kT/h). They're forward rates, in the limit of high pressure, with any complex in a steady state. An error of 10 kJ/mol changes one eightfold at 300 °C. The shared entropies' error can be tenfold too, and isn't in the spread."}, "known_errors": ["Against measurements on small molecules, ωB97M-V missed three of our five marks. Its reaction enthalpies are off by 7 kJ/mol on average (8%) in 27 cases with no transition metal, which passed, and by 20 (24%) in 14 with one, which missed. Its 16 rates of abstraction are off threefold on average, which passed. Its 12 other rates are off twentyfold, and their changes between like cases by 106%, which missed. The worst are its only two of transition metals: Ti(NMe2)4 with NH3 is ten million times too slow, for no known reason, and Fe(CO)4 with H2, which changes spin, 20,000 times too fast. Its 20 activation energies are off by 7 kJ/mol (42%), which missed. In that order CCSD(T), which lacks that Ti case, is off by 6%, 16%, elevenfold, eightfold and 21%. Four more cases have no calculated rate. Nearly all the rates are of silanes and germanes, and none is of Mo, W, Ru, Rh or Ir, nor of an exchange between centres, a silylation, an addition to an oxo or a transfer of O.", "In 47 random cases with a rate, most of them small, a separate search from other random starts gave one over ten times higher in 1 (2%), by 300,000 times, and over ten times lower in 2.", "DFT refines only the potential's lowest saddle for a stage, unless that fails. "], "molecules": {"HfCl4": {"spin": "singlet", "reacting_bonds": ["Hf–Cl 2.31 Å, order 1.17"], "charges_e": ["Hf +0.66"], "dipole_D": 0.0, "symmetry_number": 12}, "GeH3": {"spin": "doublet", "dipole_D": 0.02, "symmetry_number": 3}, "HfCl3": {"spin": "doublet", "charges_e": ["Hf +0.57"], "dipole_D": 0.0, "symmetry_number": 6}, "GeH3Cl": {"spin": "singlet", "reacting_bonds": ["Ge–Cl 2.15 Å, order 1.01"], "charges_e": ["Ge +0.33"], "dipole_D": 2.04, "symmetry_number": 3}}, "reaction_enthalpy_at_298_K_kJ_mol": {"ωB97M-V": 89.6, "PW6B95-D3(BJ)": 89.7, "PBE0-D3(BJ)": 89.3, "r²SCAN-D4": 96.7, "CCSD(T)": 93.9, "range": "7.4 kJ/mol, 8% of their mean size", "signs": "agree"}, "of_which_zero_point_kJ_mol": 7.6, "reaction_entropy_at_298_K_J_mol_K": 13.3, "ωB97M-V_reaction_free_energy_at_1_bar_kJ_mol": {"100 °C": 84.7, "200 °C": 83.6, "300 °C": 82.5, "400 °C": 81.5}, "paths": [{"whole_spin": "doublet", "tries": 216, "path": "The lowest found. A lower one may exist.", "stages": [{"saddle_between": "the reactants' complex and the products' complex, by descents in DFT", "imaginary_mode_cm-1": "38i", "enthalpy_over_the_free_reactants_at_298_K_kJ_mol": {"ωB97M-V": 64.0, "PW6B95-D3(BJ)": 64.0, "PBE0-D3(BJ)": 63.3, "r²SCAN-D4": 72.9, "CCSD(T)": 70.3, "range": "9.6 kJ/mol, 14% of their mean size", "signs": "agree"}, "of_which_zero_point_kJ_mol": 10.0, "entropy_at_298_K_J_mol_K": -135.1, "parting": ["Hf–Cl 2.71 Å, order 0.34"], "forming": ["Ge–Cl 2.21 Å, order 0.83"], "charge_on_the_first_reactants_atoms_e": -0.28, "spin_on_them": 0.95, "structure_Å": "Hf 0.00 0.00 0.00; Cl 0.49 0.57 2.20; Cl -2.02 -0.14 -1.81; Cl -0.10 -2.35 -0.17; Cl 0.90 1.67 -1.40; Ge -3.08 1.72 -1.29; H -4.20 1.78 -2.32; H -2.04 2.83 -1.43; H -3.57 1.50 0.14"}], "lowest_complexes_found": [{"what": "the reactants' complex", "enthalpy_over_the_free_reactants_at_298_K_kJ_mol": {"ωB97M-V": -15.6, "PW6B95-D3(BJ)": -24.7, "PBE0-D3(BJ)": -24.2, "r²SCAN-D4": -20.3, "range": "9.1 kJ/mol, 43% of their mean size", "signs": "agree"}, "entropy_at_298_K_J_mol_K": -135.4, "parting": ["Hf–Cl 2.33 Å, order 1.10"], "forming": ["Ge–Cl 3.37 Å, order 0.04"], "other_bonds_between_the_two": ["Hf–Ge 3.06 Å, order 0.32"], "charge_on_the_first_reactants_atoms_e": -0.1, "spin_on_them": 0.34}]}], "rates": {"°C": [100, 200, 300, 400], "log10_rate_constant_cm3_per_molecule_and_s": {"ωB97M-V": [-22.6, -20.6, -19.3, -18.3], "PW6B95-D3(BJ)": [-22.6, -20.6, -19.3, -18.3], "PBE0-D3(BJ)": [-22.5, -20.5, -19.2, -18.3], "r²SCAN-D4": [-23.8, -21.6, -20.1, -19.0], "CCSD(T)": [-23.4, -21.3, -19.8, -18.8], "range": [1.3, 1.1, 0.9, 0.7]}, "ωB97M-V_log10_chance_per_collision": [-13.0, -11.1, -9.8, -8.9], "ωB97M-V_limited_at_300_°C_by": "a saddle", "ωB97M-V_tunnelling_factor_at_the_highest_saddle": [1.0, 1.0, 1.0, 1.0]}, "doubts": ["An open 5d shell has strong spin–orbit coupling, which is left out, and can move these energies by tens of kJ/mol.", "Some of these results are doubtful; see the notes after them."], "notes_on_the_results": {"doubts": ["DFT didn't confirm the potential's lowest saddle for a stage of the doublet path, so the one given is from its next, which was up to 39 kJ/mol higher."]}, "run_times": ["search over shapes, conformers and spins, with the learned potential OrbMol-v2, 4 runs (4 to 5 atoms): 11 to 17 s each on 4 vCPUs (AMD EPYC, Intel Xeon).", "ωB97X-D3(BJ) relaxations and vibrations, and single points in four functionals, in PySCF (5 atoms): 181 s on 8 vCPUs (AMD EPYC).", "ωB97X-D3(BJ) relaxations and vibrations, and single points in four functionals, in PySCF, 2 runs (4 to 5 atoms): 32 to 82 s each on 4 vCPUs (AMD EPYC).", "ωB97X-D3(BJ) relaxations and vibrations, and single points in four functionals, in PySCF (4 atoms): 172 s on 16 vCPUs (AMD EPYC).", "search for a reaction's path, with the learned potential OrbMol-v2, 2 runs (9 atoms): 160 to 320 s each on 16 vCPUs (AMD EPYC).", "ωB97X-D3(BJ) saddle search and vibrations, and single points in four functionals, in PySCF (9 atoms): 5,495 s on 8 vCPUs (AMD EPYC).", "ωB97X-D3(BJ) relaxation of a complex, its vibrations, and single points in four functionals, in PySCF (9 atoms): 1,090 s on 8 vCPUs (AMD EPYC).", "CCSD(T) in a triple-zeta basis, and MP2 in that and a quadruple-zeta one, in PySCF (9 atoms): 4,854 s on 32 vCPUs (AMD EPYC).", "CCSD(T) in a triple-zeta basis, and MP2 in that and a quadruple-zeta one, in PySCF, 2 runs (4 to 5 atoms): 256 to 374 s each on 8 vCPUs (AMD EPYC).", "CCSD(T) in a triple-zeta basis, and MP2 in that and a quadruple-zeta one, in PySCF, 2 runs (4 to 5 atoms): 41 to 65 s each on 4 vCPUs (AMD EPYC)."]}